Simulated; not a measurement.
{"formula": "LaCu2InSi", "space_group": "P4/nmm", "property": "orbital make-up of the electronic states", "method": {"name": "r²SCAN, with Löwdin's projections of the states", "program": "our DFT code", "known_error": "In our tests on 61 crystals, our DFT code and VASP agreed within 0.05 eV on a centre and 1 point on a share nine times in ten, but another choice of orbitals often changes a share by 10 to 60% of itself, and typically moves a centre by 0.1 eV, or by 0.3 for an early metal's d and 0.7 for a metal's p."}, "notes": ["Our DFT code projects the states on free atoms' orbitals, made orthogonal by Löwdin's method, and our own script averages over energy, so counts and shares are approximate.", "A shell's centre is the mean energy of the middle 80% of its filled states, over all its element's atoms, and its marks are the means around their 10% and 90% points. Its count includes its share of the bonds, so a formally empty shell has one too.", "Energies are from the Fermi level, and states are counted down to −12 eV, or −17 for La 5d, In 5s, In 5p and Si 3p. A shell may have gaps between its marks, so its centre is a mean and needn't be a level. Weight in a distant band can pull a mark far out, and the centre too.", "Densities of states are of both spins, and are converged to about 5%, except beside narrow peaks and in dips. Those at the Fermi level are averaged over about 0.1 eV, so beside a steep edge they take in its tail.", "The rest of the states lies in shells that aren't named, such as most elements' outer s, or in no orbital, as between the atoms. Most metals' empty p shells aren't projected on, so their neighbours' counts and shares take in part of that weight.", "The d shell of La is wide enough to take in part of the neighbours' states, so its weight in the filled states and at the Fermi level can be too high.", "The f shell of La is empty in the free atom, so its count is mixed in from other states, and its weight in the filled states and at the Fermi level depends much on the projection.", "These states are calculated without spin–orbit coupling, which would split In 5p."], "values": {"filled_shells": {"La 5d": {"electrons_per_atom": 2.3, "centre_eV": -2.33, "lower_mark_eV": -6.9, "upper_mark_eV": -0.3}, "La 4f": {"electrons_per_atom": 0.2, "centre_eV": -1.83, "lower_mark_eV": -4.7, "upper_mark_eV": -0.2}, "Cu 3d": {"electrons_per_atom": 9.7, "centre_eV": -3.27, "lower_mark_eV": -4.1, "upper_mark_eV": -2.4}, "In 5s": {"electrons_per_atom": 1.1, "centre_eV": -5.68, "lower_mark_eV": -8.6, "upper_mark_eV": -1.7}, "In 5p": {"electrons_per_atom": 2.4, "centre_eV": -2.85, "lower_mark_eV": -7.5, "upper_mark_eV": -0.4}, "Si 3p": {"electrons_per_atom": 3.3, "centre_eV": -2.79, "lower_mark_eV": -5.4, "upper_mark_eV": -0.6}}, "states_at_the_fermi_level_per_eV_per_atom": 0.38, "mean_states_per_eV_per_atom_in_ranges_from_the_fermi_level": {"−1.5 to 0 eV": 0.58, "−0.3 to 0 eV": 0.46, "0 to 0.3 eV": 0.32, "0 to 1.5 eV": 0.26}, "shares_at_the_fermi_level_percent": {"La 5d": 34, "In 5p": 19, "Si 3p": 18, "Cu 3d": 12, "La 4f": 4, "In 5s": 2, "the rest": 10}, "states_at_the_fermi_level_per_eV_per_atom_of_its_element": {"La 5d": 0.65, "La 4f": 0.075, "Cu 3d": 0.12, "In 5s": 0.034, "In 5p": 0.36, "Si 3p": 0.35}}, "structure": {"origin_choice": 2, "cell": {"a": 4.257, "c": 10.517}, "sites": [["La", "2c", 0.25, 0.25, 0.2225], ["Cu", "2a", 0.75, 0.25, 0], ["Cu", "2c", 0.25, 0.25, 0.6596], ["In", "2b", 0.75, 0.25, 0.5], ["Si", "2c", 0.25, 0.25, 0.8824]], "relaxed_in": "r²SCAN", "starting_structure": "a guess, made by putting other elements into another crystal's structure, and relaxing or resizing it with learned potentials"}, "ground_state": {"method": "r²SCAN", "program": "our DFT code", "energy_above_hull_meV_per_atom": 0, "magnetic_order": "none"}, "notes_on_the_results": {"notes": ["Within 1.5 eV of the Fermi level the density of states, per eV and atom and averaged over about 0.1 eV, is highest (0.70) at −0.85 eV. Within 1.5 eV of the Fermi level it is lowest (0.17) at +1.00 eV."]}, "run_times": {"this_property": ["Our DFT code, r²SCAN single point with density of states (10 atoms, 256 k-points, 1,792-point k-mesh for the density of states): 17 s on 16 vCPUs (AMD EPYC)."]}}